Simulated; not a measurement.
{"series": "The ideal strength of wurtzite AlN in tension along [0 0 0 1], with a guest on 1 of 2 Al sites", "what_changes": "the guest", "about": "These values are gathered from the members' own records, and the series may have further members that aren't given here. A pair of members is compared in the methods that have both. The methods disagree on it if two put it in opposite orders, each by more than any stated margin, and it's otherwise too close to tell if one is within that margin. Signs are counted likewise. A percentage is null where the mean size is within the margin. Agreement between methods doesn't show that they're right.", "quantities": [{"quantity": "the peak stress, in GPa", "methods_and_checks": ["The ideal strength is the first peak of the true stress against the engineering strain, along a path that keeps the cell's periodicity and the symmetry that the load leaves. It is an upper bound for a crystal with no defects, and real ones usually fail far below it. But where a guest's first peak comes at under 65% of the strain of the pure host's, its path is followed on, and a clearly higher peak is given in its place, unless the cell keeps a strain of over 5% along the load, or a change in energy of over 0.2 eV, once it's unloaded from there. Each functional followed its own path in VASP 6.6.1 (a patched build), but any value of HSE06's is an estimate from a single point. Earlier instabilities were tested only in the pure host. Values of this sort haven't been checked against measurements."], "members": [{"member": "B", "r2SCAN": 57.1, "PBEsol": 55.5, "RPBE": 49.8, "HSE06": 58.7}, {"member": "Sc", "r2SCAN": 30.7, "PBEsol": 29.9, "RPBE": 25.1, "HSE06": 30.8}, {"member": "Ga", "r2SCAN": 38.0, "PBEsol": 37.0, "RPBE": 30.4, "HSE06": 38.3}, {"member": "Y", "r2SCAN": 26.3, "PBEsol": 25.6, "RPBE": 21.7, "HSE06": 26.7}], "agreement": {"margin": 0.2, "all methods": {"on_each_member's_sign": {"agree": 4, "disagree": 0}, "on_each_pair's_order": {"agree": 6, "disagree": 0}}, "PBEsol against r2SCAN": {"on_each_member's_sign": {"agree": 4, "disagree": 0}, "on_each_pair's_order": {"agree": 6, "disagree": 0}, "mean_difference": -1.03, "mean_absolute_difference_as_percent_of_the_mean_size": 2.7, "mean_absolute_difference_in_changes_between_members_as_percent_of_their_mean_size": 2.9}, "RPBE against r2SCAN": {"on_each_member's_sign": {"agree": 4, "disagree": 0}, "on_each_pair's_order": {"agree": 6, "disagree": 0}, "mean_difference": -6.28, "mean_absolute_difference_as_percent_of_the_mean_size": 16.5, "mean_absolute_difference_in_changes_between_members_as_percent_of_their_mean_size": 10.7}, "HSE06 against r2SCAN": {"on_each_member's_sign": {"agree": 4, "disagree": 0}, "on_each_pair's_order": {"agree": 6, "disagree": 0}, "mean_difference": 0.6, "mean_absolute_difference_as_percent_of_the_mean_size": 1.6, "mean_absolute_difference_in_changes_between_members_as_percent_of_their_mean_size": 4.6}}}, {"quantity": "the peak stress's change from the pure host's, in per cent", "methods_and_checks": ["The ideal strength is the first peak of the true stress against the engineering strain, along a path that keeps the cell's periodicity and the symmetry that the load leaves. It is an upper bound for a crystal with no defects, and real ones usually fail far below it. But where a guest's first peak comes at under 65% of the strain of the pure host's, its path is followed on, and a clearly higher peak is given in its place, unless the cell keeps a strain of over 5% along the load, or a change in energy of over 0.2 eV, once it's unloaded from there. Each functional followed its own path in VASP 6.6.1 (a patched build), but any value of HSE06's is an estimate from a single point. Earlier instabilities were tested only in the pure host. Values of this sort haven't been checked against measurements."], "members": [{"member": "B", "r2SCAN": 33.6, "PBEsol": 35.2, "RPBE": 40.3}, {"member": "Sc", "r2SCAN": -28.1, "PBEsol": -27.3, "RPBE": -29.3}, {"member": "Ga", "r2SCAN": -11.0, "PBEsol": -9.9, "RPBE": -14.5}, {"member": "Y", "r2SCAN": -38.5, "PBEsol": -37.7, "RPBE": -38.9}], "agreement": {"margin": 2.0, "all methods": {"on_each_member's_sign": {"agree": 4, "disagree": 0}, "on_each_pair's_order": {"agree": 6, "disagree": 0}}, "PBEsol against r2SCAN": {"on_each_member's_sign": {"agree": 4, "disagree": 0}, "on_each_pair's_order": {"agree": 6, "disagree": 0}, "mean_difference": 1.07, "mean_absolute_difference_as_percent_of_the_mean_size": 3.9, "mean_absolute_difference_in_changes_between_members_as_percent_of_their_mean_size": 1.2}, "RPBE against r2SCAN": {"on_each_member's_sign": {"agree": 4, "disagree": 0}, "on_each_pair's_order": {"agree": 6, "disagree": 0}, "mean_difference": 0.4, "mean_absolute_difference_as_percent_of_the_mean_size": 10.6, "mean_absolute_difference_in_changes_between_members_as_percent_of_their_mean_size": 13.5}}}]}